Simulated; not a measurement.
{"formula": "YBiO3", "space_group": "C2/c", "property": "phonon spectrum", "method": {"name": "harmonic phonons by finite displacements in r²SCAN", "program": "The DFT code for the forces and phonopy 4.13 for the interpolation, with our own scripts for the force constants and sums", "known_error": "In our tests of r²SCAN on insulators without moments, the highest optical frequency at Γ, without any longitudinal shift, was typically 1.3% from the measured one (91 crystals) and the entropy at 298 K 1.2% (62), with nine in ten within about 6 and 4%, but one soft polar mode was 30% too low."}, "notes": ["The force constants are from frozen waves at 6 distinct wavevectors, on a superlattice that is at least 12 Å across.", "The LO–TO splitting is from Born charges and ε∞ found by perturbation theory with r²SCAN.", "The sums over the modes are given whether or not the crystal survives to each temperature, and leave out anharmonicity and thermal expansion.", "An instability between the calculated wavevectors could be missed, as could a weak one to a uniform strain.", "The Debye temperature is that of a Debye spectrum with the same mean frequency, and can lie far from the usual one, which rests on the sound waves.", "The dispersion's lines are in the reciprocal axes of the conventional cell, and run from Γ up to the wave that doubles the primitive cell. A point with * is interpolated, which is least sure for the lowest branches, and can make a real mode imaginary. At ζ = 0 the longitudinal modes have their shift for that direction.", "Wavevectors q are in the reciprocal axes of the conventional cell.", "The vibrations are calculated without spin–orbit coupling, which can shift them with such heavy atoms.", "The remaining notes are on the crystal's structure and ground state.", "With spin–orbit coupling a gap in r²SCAN is usually too narrow, so it needn't be nearer the real one than the gap without."], "caution": "The crystal's structure or ground state is in some doubt; see the notes after the results.", "structure": {"cell": {"a": 10.43, "b": 6.217, "c": 10.649, "beta": 108.51}, "sites": [["Y", "4c", 0.25, 0.25, 0], ["Y", "4e", 0, 0.2505, 0.25], ["Bi", "8f", 0.1363, 0.1623, 0.6357], ["O", "8f", 0.0765, 0.1672, 0.0787], ["O", "8f", 0.1492, 0.0371, 0.8253], ["O", "8f", 0.1709, 0.4577, 0.367]], "relaxed_in": "r²SCAN", "starting_structure": "a guess, made by putting other elements into another crystal's structure, and relaxing or resizing it with learned potentials"}, "values": {"has_imaginary_modes": false, "highest_frequency_cm-1": 622, "optical_frequencies_at_gamma_cm-1": [43, 45, 50, 55, 66, 68, 82, 85, 101, 110, 111, 113, 132, 162, 173, 173, 175, 189, 195, 204, 212, 212, 214, 224, 224, 237, 237, 238, 245, 246, 299, 313, 344, 360, 378, 381, 386, 386, 394, 399, 412, 412, 417, 435, 436, 436, 447, 451, 480, 496, 516, 523, 535, 542, 587, 614, 622], "frequencies_at_zone_boundary_cm-1": {"q = (0, 0, 1/2)": [32, 32, 40, 40, 57, 57, 62, 62, 74, 74, 78, 78, 106, 106, 138, 138, 160, 160, 181, 181, 185, 185, 209, 209, 215, 215, 232, 232, 235, 235, 240, 240, 290, 290, 332, 332, 369, 369, 386, 386, 398, 398, 404, 404, 425, 425, 438, 438, 453, 453, 481, 481, 510, 510, 537, 537, 597, 597, 621, 621], "q = (1, 0, 0)": [39, 46, 46, 58, 68, 74, 74, 76, 78, 85, 93, 98, 99, 105, 121, 129, 145, 151, 154, 160, 169, 186, 208, 209, 211, 213, 219, 230, 233, 242, 258, 279, 287, 306, 323, 324, 368, 383, 383, 386, 397, 404, 410, 414, 418, 428, 433, 440, 450, 475, 490, 493, 502, 521, 542, 551, 566, 597, 599, 606], "q = (1/2, 1/2, 0)": [43, 52, 52, 59, 65, 67, 68, 77, 78, 90, 95, 100, 101, 116, 127, 138, 154, 157, 160, 166, 179, 187, 194, 204, 205, 215, 223, 230, 235, 238, 245, 261, 272, 294, 306, 336, 376, 384, 393, 397, 399, 401, 407, 412, 423, 426, 442, 443, 448, 465, 465, 483, 517, 519, 541, 554, 579, 583, 599, 605], "q = (1/2, 1/2, 1/2)": [43, 48, 50, 54, 62, 63, 67, 78, 83, 88, 98, 99, 111, 118, 128, 130, 144, 162, 169, 173, 186, 187, 195, 199, 202, 210, 224, 228, 234, 239, 240, 260, 284, 288, 315, 327, 374, 378, 394, 397, 401, 403, 406, 407, 423, 426, 437, 447, 449, 464, 474, 482, 492, 546, 548, 548, 581, 583, 598, 602], "q = (1, 0, 1/2)": [43, 43, 59, 59, 64, 64, 75, 75, 90, 90, 94, 94, 109, 109, 128, 128, 135, 135, 169, 169, 182, 182, 193, 193, 210, 210, 225, 225, 240, 240, 271, 271, 289, 289, 331, 331, 375, 375, 386, 386, 399, 399, 413, 413, 418, 418, 434, 434, 463, 463, 495, 495, 514, 514, 547, 547, 575, 575, 607, 607]}, "dispersion_cm-1": {"(ζ, 0, 0)": {"ζ = 0": [0, 0, 0, 45, 50, 54, 55, 68, 73, 82, 85, 101, 110, 111, 113, 133, 162, 173, 175, 176, 191, 195, 207, 212, 212, 214, 224, 225, 237, 238, 241, 246, 289, 299, 313, 344, 374, 378, 385, 386, 386, 394, 411, 412, 417, 429, 435, 436, 447, 451, 480, 481, 516, 517, 523, 542, 587, 597, 614, 622], "ζ = 1/2*": [32, 38, 43, 52, 56, 63, 65, 72, 80, 83, 86, 96, 106, 112, 124, 133, 139, 156, 173, 175, 180, 191, 201, 203, 205, 216, 220, 225, 239, 240, 251, 268, 287, 297, 326, 334, 372, 377, 385, 386, 399, 402, 408, 409, 418, 425, 431, 441, 452, 458, 483, 487, 506, 519, 537, 546, 579, 593, 610, 613], "ζ = 1": [39, 46, 46, 58, 68, 74, 74, 76, 78, 85, 93, 98, 99, 105, 121, 129, 145, 151, 154, 160, 169, 186, 208, 209, 211, 213, 219, 230, 233, 242, 258, 279, 287, 306, 323, 324, 368, 383, 383, 386, 397, 404, 410, 414, 418, 428, 433, 440, 450, 475, 490, 493, 502, 521, 542, 551, 566, 597, 599, 606]}, "(0, ζ, 0)": {"ζ = 0": [0, 0, 0, 43, 45, 50, 56, 66, 71, 82, 85, 101, 110, 113, 113, 132, 164, 173, 173, 180, 189, 195, 204, 212, 213, 214, 224, 230, 237, 237, 238, 245, 246, 299, 342, 344, 360, 379, 381, 386, 394, 399, 400, 411, 412, 435, 435, 436, 447, 451, 480, 496, 516, 523, 528, 535, 567, 589, 614, 622], "ζ = 1/2*": [44, 47, 58, 60, 64, 66, 69, 78, 78, 85, 86, 97, 107, 113, 132, 133, 149, 151, 172, 174, 184, 187, 196, 200, 210, 211, 213, 227, 236, 243, 249, 255, 276, 298, 305, 335, 384, 386, 390, 392, 398, 399, 403, 417, 426, 431, 432, 439, 450, 460, 466, 491, 504, 536, 546, 547, 573, 584, 602, 603], "ζ = 1": [39, 46, 46, 58, 68, 74, 74, 76, 78, 85, 93, 98, 99, 105, 121, 129, 145, 151, 154, 160, 169, 186, 208, 209, 211, 213, 219, 230, 233, 242, 258, 279, 287, 306, 323, 324, 368, 383, 383, 386, 397, 404, 410, 414, 418, 428, 433, 440, 450, 475, 490, 493, 502, 521, 542, 551, 566, 597, 599, 606]}, "(0, 0, ζ)": {"ζ = 0": [0, 0, 0, 45, 47, 50, 55, 68, 71, 82, 85, 101, 110, 111, 113, 138, 162, 173, 174, 175, 189, 195, 207, 212, 212, 214, 224, 224, 237, 238, 243, 246, 287, 299, 313, 344, 361, 378, 386, 386, 394, 396, 411, 412, 417, 427, 435, 436, 447, 451, 480, 490, 506, 516, 523, 542, 587, 612, 614, 622], "ζ = 1/4*": [19, 20, 37, 41, 47, 53, 60, 66, 68, 78, 80, 96, 103, 110, 128, 137, 157, 171, 174, 181, 185, 194, 202, 210, 214, 217, 227, 229, 236, 236, 241, 244, 288, 294, 321, 340, 364, 374, 385, 389, 392, 399, 407, 408, 422, 426, 436, 439, 448, 453, 479, 487, 507, 514, 528, 541, 590, 605, 618, 622], "ζ = 1/2": [32, 32, 40, 40, 57, 57, 62, 62, 74, 74, 78, 78, 106, 106, 138, 138, 160, 160, 181, 181, 185, 185, 209, 209, 215, 215, 232, 232, 235, 235, 240, 240, 290, 290, 332, 332, 369, 369, 386, 386, 398, 398, 404, 404, 425, 425, 438, 438, 453, 453, 481, 481, 510, 510, 537, 537, 597, 597, 621, 621]}}, "density_of_states": {"bin_width_cm-1": 40, "percent_of_modes": [1, 13, 9, 6, 9, 11, 5, 3, 2, 8, 11, 5, 4, 5, 4, 3]}, "mean_frequency_cm-1": 284, "mean_frequency_by_element_cm-1": {"Y": 189, "Bi": 106, "O": 375}, "debye_temperature_of_the_mean_frequency_K": 544, "widest_gap_cm-1": 16, "branch_groups": [{"branches": 36, "range_cm-1": [0, 344], "kinetic_energy_percent": {"O": 36, "Y": 32, "Bi": 32}}, {"branches": 20, "range_cm-1": [360, 554], "kinetic_energy_percent": {"O": 95}}, {"branches": 4, "range_cm-1": [564, 622], "kinetic_energy_percent": {"O": 96}}], "zero_point_energy_meV_per_atom": 52.8, "vibrational_free_energy_meV_per_atom": {"50 K": 52, "100 K": 49, "200 K": 35, "298 K": 13, "600 K": -94, "1000 K": -293}, "vibrational_entropy_J_per_K_mol_atoms": {"50 K": 3.1, "100 K": 8.4, "200 K": 18.0, "298 K": 25.6, "600 K": 41.3, "1000 K": 53.7}, "isochoric_heat_capacity_J_per_K_mol_atoms": {"50 K": 5.1, "100 K": 10.4, "200 K": 17.4, "298 K": 20.7, "600 K": 23.7, "1000 K": 24.5}, "isochoric_specific_heat_at_298_K_J_per_g_K": 0.299, "mean_on_site_force_constant_N_per_m": {"Y": 224, "Bi": 247, "O": 153}, "rms_displacement_along_one_axis_at_298_K_Å": {"Y": 0.078, "Bi": 0.091, "O": 0.11}, "rms_displacement_along_one_axis_at_0_K_Å": {"Y": 0.036, "Bi": 0.033, "O": 0.062}, "rms_displacement_by_axis_at_298_K_Å": {"Y": {"a": 0.077, "b": 0.084, "c": 0.074}, "Bi": {"a": 0.095, "b": 0.086, "c": 0.093}, "O": {"a": 0.113, "b": 0.112, "c": 0.104}}}, "ground_state": {"method": "r²SCAN", "program": "dft", "energy_above_hull_meV_per_atom": 51, "magnetic_order": "none"}, "notes_on_the_results": {"notes": ["The optical frequencies at Γ are without the shift of the longitudinal modes, which takes none above the highest.", "The zone's boundary is listed only where a wave doubles the cell. The softest mode there has 74% of its kinetic energy on Bi, 14% on O and 12% on Y.", "The remaining notes are on the crystal's structure and ground state.", "Only estimates put some other structures of this formula higher, so one may still be lower. They rest on stored DFT results in the DFT code's r²SCAN+D4, shifted by a fit to the scale of the DFT code's r²SCAN. Only the shift depends on structures that a learned potential relaxed.", "Without spin–orbit coupling, a wide gap in r²SCAN of an oxide of Bi is typically within about 10% of the measured edge of absorption."]}, "run_times": {"this_property": ["r²SCAN single point, 35 runs (20 atoms, 32 k-points): 19 to 29 s each on 4 vCPUs (AMD EPYC), summing to 14 min.", "r²SCAN single point, 111 runs (40 atoms, 16 k-points): 12 to 25 s each on 16 vCPUs (AMD EPYC), summing to 32 min.", "r²SCAN DFPT permittivity and Born charges with their ground state (20 atoms, 30 k-points, further k-points of its own for the field's response): 18 s on 16 vCPUs (AMD EPYC).", "phonopy, phonon spectrum and thermal properties from given force constants (20 atoms): 14 s on 4 vCPUs (Intel Xeon).", "phonopy, phonon density of states from given force constants (20 atoms): 5 s on 4 vCPUs (Intel Xeon).", "phonopy, phonon dispersion from given force constants (20 atoms): 2 s on 4 vCPUs (Intel Xeon).", "Together these used 9.7 vCPU-hours."]}}